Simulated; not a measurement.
{"reaction": "MoH2Cp2 + AlH3 → MoH3Cp + AlH2Cp", "what": "Exchange of ligands in the gas: Cp on Mo changes places with H on the Al of AlH3.", "abbreviations": {"Cp": "cyclopentadienyl, C5H5"}, "about": "One reaction of two uncharged molecules in the gas. The first is a precursor for atomic layer or chemical vapour deposition, a fragment of one or the product of its earlier exchanges, and the other a co-reactant, etchant, by-product or radical that it may meet. Such reactions run where doses overlap, and are only analogues of those on a surface. The reaction was listed by rule, so the same pair may react faster in another way, and its molecules may never have been made. Each is taken as a monomer, though some, such as BH3 and many of Al's, dimerise. Formulas show which atoms are joined, and no multiple bonds.", "method": {"program": "PySCF 2.15.1, in Gaussian basis sets with density fitting. Elements beyond Kr have scalar-relativistic core potentials, and lighter ones no relativity.", "search": "The learned potential OrbMol-v2 searched each molecule's shapes, conformers and spins. It sought the path from random guesses with the bonds half made, and by drawing the free molecules together, and followed each saddle down on both sides. Isomers of one complex are taken to interconvert freely.", "structures": "The lowest few forms of each molecule and the lowest path's saddles were relaxed in ωB97X-D3(BJ), in def2-TZVP with def2-SVP on C and H. So were that path's intermediates, and the reactants' complex and the deepest one where the potential binds them by over 34 kJ/mol, in one whole spin. That functional also gave the harmonic vibrations (by finite differences), the dipoles, the Mayer bond orders and the Hirshfeld charges, whose free atoms are spherical, spin-restricted Hartree–Fock ones.", "energies": "Single points on those structures in def2-TZVPD, with no counterpoise correction. ωB97M-V is the main method, and each molecule has the spin that is lowest in it. Open shells are unrestricted, and so is a singlet saddle, pair's complex or molecule with a partly filled d shell, where ωB97X-D3(BJ) finds that lower. Those states were tested for stability only in that functional, from which the others start. The d⁰ molecules of Cr, Ru and Os were tested too, unless a doubt says otherwise, but are taken as open shells only where all four functionals prefer that by 8 kJ/mol or more, since exact exchange favours it. Other singlet molecules are restricted and untested. r²SCAN has no exact exchange, and usually puts barriers too low. Spin–orbit coupling is left out, but for the levels of free O, OH and halogen atoms, which are from separate first-order PBE0 runs in our DFT code.", "thermal_terms": "Ideal gases at 1 bar, of rigid rotors with unscaled harmonic vibrations, each in one conformer. The entropy of modes under about 100 cm⁻¹ is damped by Grimme's formula. All the methods share these terms.", "rates": "Transition-state theory from the free reactants over each saddle, with Eckart's tunnelling. That is in series with their meeting, as hard spheres 5 Å across, and with the products' parting, by detailed balance with such a meeting (or for a single product, with its falling apart at kT/h). They're forward rates, in the limit of high pressure, with any complex in a steady state. An error of 10 kJ/mol changes one eightfold at 300 °C. The shared entropies' error can be tenfold too, and isn't in the spread."}, "known_errors": ["Against measurements on small molecules, ωB97M-V missed three of our five marks. Its reaction enthalpies are off by 7 kJ/mol on average (8%) in 27 cases with no transition metal, which passed, and by 20 (24%) in 14 with one, which missed. Its 16 rates of abstraction are off threefold on average, which passed. Its 12 other rates are off twentyfold, and their changes between like cases by 106%, which missed. The worst are its only two of transition metals: Ti(NMe2)4 with NH3 is ten million times too slow, for no known reason, and Fe(CO)4 with H2, which changes spin, 20,000 times too fast. Its 20 activation energies are off by 7 kJ/mol (42%), which missed. In that order CCSD(T), which lacks that Ti case, is off by 6%, 16%, elevenfold, eightfold and 21%. Four more cases have no calculated rate. Nearly all the rates are of silanes and germanes, and none is of Mo, W, Ru, Rh or Ir, nor of an exchange between centres, a silylation, an addition to an oxo or a transfer of O.", "In 47 random cases with a rate, most of them small, a separate search from other random starts gave one over ten times higher in 1 (2%), by 300,000 times, and over ten times lower in 2.", "DFT refines only the potential's lowest saddle for a stage, unless that fails. "], "molecules": {"MoH2Cp2": {"spin": "singlet", "reacting_bonds": ["Mo–C 2.22 Å, order 0.54; summed over that group's 5 donor atoms, 2.41"], "charges_e": ["Mo +0.35"], "dipole_D": 1.38, "symmetry_number": 2}, "AlH3": {"spin": "singlet", "reacting_bonds": ["Al–H 1.59 Å, order 0.95"], "charges_e": ["Al +0.49"], "dipole_D": 0.0, "symmetry_number": 6}, "MoH3Cp": {"spin": "triplet", "other_spins_over_it_kJ_mol": {"singlet": {"ωB97M-V": 10.3, "PW6B95-D3(BJ)": 0.7, "PBE0-D3(BJ)": 14.0, "r²SCAN-D4": 15.9}}, "reacting_bonds": ["Mo–H 1.71 Å, order 0.91"], "charges_e": ["Mo +0.40"], "dipole_D": 3.68, "symmetry_number": 1}, "AlH2Cp": {"spin": "singlet", "reacting_bonds": ["Al–C 2.23 Å, order 0.35; summed over that group's 5 donor atoms, 1.88"], "charges_e": ["Al +0.40"], "dipole_D": 1.88, "symmetry_number": 1}}, "reaction_enthalpy_at_298_K_kJ_mol": {"ωB97M-V": 234.7, "PW6B95-D3(BJ)": 244.5, "PBE0-D3(BJ)": 234.2, "r²SCAN-D4": 226.2, "range": "18.3 kJ/mol, 8% of their mean size", "signs": "agree"}, "of_which_zero_point_kJ_mol": -9.8, "reaction_entropy_at_298_K_J_mol_K": 86.2, "ωB97M-V_reaction_free_energy_at_1_bar_kJ_mol": {"100 °C": 202.4, "200 °C": 193.6, "300 °C": 184.6, "400 °C": 175.5}, "paths": [{"whole_spin": "singlet", "tries": 80, "path": "The lowest found. A lower one may exist.", "stages": [{"saddle_between": "the reactants' complex and an intermediate with both the old and the new bonds, by descents on the potential, whose saddle is like this one", "imaginary_mode_cm-1": "441i", "enthalpy_over_the_free_reactants_at_298_K_kJ_mol": {"ωB97M-V": 85.6, "PW6B95-D3(BJ)": 73.7, "PBE0-D3(BJ)": 68.7, "r²SCAN-D4": 61.7, "range": "23.9 kJ/mol, 33% of their mean size", "signs": "agree"}, "of_which_zero_point_kJ_mol": 5.0, "entropy_at_298_K_J_mol_K": -142.8, "parting": ["Mo–C 2.20 Å, order 0.54; summed over that group's 5 donor atoms, 2.00", "Al–H 1.60 Å, order 0.77"], "forming": ["Mo–H 2.37 Å, order 0.18", "Al–C 2.21 Å, order 0.44; summed over that group's 5 donor atoms, 0.50"], "other_bonds_between_the_two": ["Mo–Al 3.14 Å, order 0.19"], "charge_on_the_first_reactants_atoms_e": 0.27, "structure_Å": "Mo 0.00 0.00 0.00; C -0.71 -2.07 0.81; H -1.42 -2.08 1.63; C 0.72 -1.87 0.92; H 1.29 -1.79 1.85; C 1.21 -1.92 -0.41; H 2.27 -1.87 -0.70; C 0.16 -2.43 -1.31; H 0.34 -3.11 -2.15; C -1.01 -2.47 -0.52; H -2.01 -2.75 -0.88; C 1.88 1.08 -0.57; H 2.69 0.59 -1.10; C 1.70 1.16 0.85; H 2.37 0.77 1.61; C 0.51 1.91 1.08; H 0.11 2.19 2.05; C -0.03 2.31 -0.18; H -0.93 2.90 -0.34; C 0.81 1.80 -1.19; H 0.66 1.90 -2.27; H -1.61 0.50 -0.04; H -0.59 0.14 1.53; Al -0.45 -1.06 -2.93; H 0.95 -0.77 -3.64; H -1.06 0.17 -2.11; H -1.54 -1.97 -3.65"}, {"saddle_between": "an intermediate with both the old and the new bonds and the products' complex, by descents in DFT", "imaginary_mode_cm-1": "127i", "enthalpy_over_the_free_reactants_at_298_K_kJ_mol": {"ωB97M-V": 22.6, "PW6B95-D3(BJ)": 13.0, "PBE0-D3(BJ)": 2.3, "r²SCAN-D4": 3.4, "range": "20.3 kJ/mol, 197% of their mean size", "signs": "agree"}, "of_which_zero_point_kJ_mol": 10.5, "entropy_at_298_K_J_mol_K": -159.4, "parting": ["Mo–C 2.23 Å, order 0.57; summed over that group's 5 donor atoms, 2.44", "Al–H 1.92 Å, order 0.24"], "forming": ["Mo–H 1.69 Å, order 0.66", "Al–C 1.97 Å, order 0.88; summed over that group's 5 donor atoms, 0.99"], "other_bonds_between_the_two": ["Mo–Al 2.94 Å, order 0.29", "H–Al 2.16 Å, order 0.16"], "charge_on_the_first_reactants_atoms_e": 0.16, "structure_Å": "Mo 0.00 0.00 0.00; C 1.61 -1.36 -0.97; H 1.55 -2.45 -0.98; C 1.13 -0.49 -1.97; H 0.61 -0.78 -2.89; C 1.46 0.85 -1.59; H 1.23 1.76 -2.14; C 2.16 0.79 -0.35; H 2.56 1.64 0.20; C 2.23 -0.57 0.05; H 2.71 -0.95 0.95; C -1.57 1.76 -0.05; H -1.26 2.80 -0.10; C -2.33 1.15 1.13; H -3.38 1.50 1.21; C -2.16 -0.29 0.65; H -2.45 -1.15 1.25; C -2.05 -0.36 -0.78; H -2.24 -1.22 -1.42; C -1.68 0.95 -1.20; H -1.44 1.24 -2.23; H -0.22 -1.60 0.36; H 0.07 -0.54 1.60; Al -0.97 1.09 2.55; H -1.10 -0.04 3.67; H 0.30 1.23 1.11; H -0.23 2.45 2.99"}], "lowest_complexes_found": [{"what": "the reactants' complex", "enthalpy_over_the_free_reactants_at_298_K_kJ_mol": {"ωB97M-V": -92.0, "PW6B95-D3(BJ)": -101.1, "PBE0-D3(BJ)": -100.9, "r²SCAN-D4": -96.7, "range": "9.1 kJ/mol, 9% of their mean size", "signs": "agree"}, "entropy_at_298_K_J_mol_K": -141.7, "parting": ["Mo–C 2.24 Å, order 0.56; summed over that group's 5 donor atoms, 2.52", "Al–H 1.61 Å, order 0.93"], "forming": ["Mo–H 3.60 Å, order 0.00", "Al–C 3.28 Å, order 0.03"], "other_bonds_between_the_two": ["Mo–Al 2.93 Å, order 0.39", "H–Al 1.92 Å, order 0.21"], "charge_on_the_first_reactants_atoms_e": 0.4}, {"what": "an intermediate with both the old and the new bonds", "enthalpy_over_the_free_reactants_at_298_K_kJ_mol": {"ωB97M-V": 11.8, "PW6B95-D3(BJ)": 6.7, "PBE0-D3(BJ)": -6.8, "r²SCAN-D4": -7.3, "range": "19.1 kJ/mol, 234% of their mean size", "signs": "differ"}, "entropy_at_298_K_J_mol_K": -155.2, "parting": ["Mo–C 2.24 Å, order 0.55; summed over that group's 5 donor atoms, 2.51", "Al–H 1.77 Å, order 0.32"], "forming": ["Mo–H 1.73 Å, order 0.63", "Al–C 1.96 Å, order 0.90; summed over that group's 5 donor atoms, 0.98"], "other_bonds_between_the_two": ["Mo–Al 3.05 Å, order 0.26"], "charge_on_the_first_reactants_atoms_e": 0.2}]}, {"whole_spin": "triplet", "tries": 208, "path": "The lowest found. A lower one may exist.", "stages": [{"saddle_between": "the reactants' complex and the products' complex, by descents in DFT", "imaginary_mode_cm-1": "130i", "enthalpy_over_the_free_reactants_at_298_K_kJ_mol": {"ωB97M-V": 85.4, "PW6B95-D3(BJ)": 80.2, "PBE0-D3(BJ)": 64.3, "r²SCAN-D4": 53.4, "range": "32.0 kJ/mol, 45% of their mean size", "signs": "agree"}, "of_which_zero_point_kJ_mol": 4.2, "entropy_at_298_K_J_mol_K": -132.4, "parting": ["Mo–C 2.26 Å, order 0.60; summed over that group's 5 donor atoms, 1.33", "Al–H 1.79 Å, order 0.39"], "forming": ["Mo–H 1.76 Å, order 0.57", "Al–C 2.73 Å, order 0.15; summed over that group's 5 donor atoms, 0.26"], "other_bonds_between_the_two": ["Mo–Al 2.64 Å, order 0.50", "H–Al 1.76 Å, order 0.43"], "charge_on_the_first_reactants_atoms_e": 0.14, "spin_on_them": 1.95, "structure_Å": "Mo 0.00 0.00 0.00; C -1.02 -1.55 1.43; H -1.89 -1.30 2.04; C 0.34 -1.45 1.82; H 0.71 -1.09 2.78; C 1.14 -1.88 0.73; H 2.23 -1.91 0.70; C 0.27 -2.27 -0.34; H 0.57 -2.65 -1.31; C -1.07 -2.06 0.10; H -1.97 -2.25 -0.49; C 2.97 1.81 -0.02; H 3.99 1.74 -0.38; C 2.48 1.25 1.17; H 3.07 0.69 1.90; C 1.07 1.53 1.27; H 0.52 1.58 2.22; C 0.70 2.28 0.10; H -0.17 2.93 0.02; C 1.92 2.47 -0.67; H 1.99 3.05 -1.60; H -1.18 0.49 -1.23; H -1.37 0.79 0.59; Al -0.03 1.25 -2.33; H 0.98 0.05 -1.46; H -0.44 2.78 -2.48; H 0.20 0.50 -3.72"}]}], "rates": {"whole_spin": "triplet", "°C": [100, 200, 300, 400], "log10_rate_constant_cm3_per_molecule_and_s": {"ωB97M-V": [-37.9, -30.9, -26.3, -23.0], "PW6B95-D3(BJ)": [-39.3, -31.9, -27.2, -23.8], "PBE0-D3(BJ)": [-37.8, -30.8, -26.2, -23.0], "r²SCAN-D4": [-36.7, -29.9, -25.5, -22.4], "range": [2.6, 2.0, 1.7, 1.4]}, "ωB97M-V_log10_chance_per_collision": [-28.5, -21.5, -17.0, -13.8], "ωB97M-V_limited_at_300_°C_by": "the products' parting, so this is only a ceiling, and the need to line up can make the real rate far lower", "ωB97M-V_tunnelling_factor_at_the_highest_saddle": [1.0, 1.0, 1.0, 1.0]}, "doubts": ["Some of these results are doubtful; see the notes after them."], "notes_on_the_results": {"doubts": ["The rate is the triplet path's, which the reactants in their lowest spins can reach only by a change of spin. That crossing wasn't calculated, and can make it far slower."]}, "run_times": ["search over shapes, conformers and spins, with the learned potential OrbMol-v2, 4 runs (4 to 23 atoms): 13 to 127 s each on 4 vCPUs (AMD EPYC, Intel Xeon).", "ωB97X-D3(BJ) relaxations and vibrations, and single points in four functionals, in PySCF (23 atoms): 2,501 s on 8 vCPUs (AMD EPYC).", "ωB97X-D3(BJ) relaxations and vibrations, and single points in four functionals, in PySCF, 2 runs (4 to 13 atoms): 15 to 369 s each on 4 vCPUs (AMD EPYC, Intel Xeon).", "ωB97X-D3(BJ) relaxations and vibrations, and single points in four functionals, in PySCF (14 atoms): 1,072 s on 16 vCPUs (AMD EPYC).", "search for a reaction's path, with the learned potential OrbMol-v2, 3 runs (27 atoms): 1,402 to 1,941 s each on 16 vCPUs (AMD EPYC).", "ωB97X-D3(BJ) saddle search and vibrations, and single points in four functionals, in PySCF, 2 runs (27 atoms): 2,976 to 9,862 s each on 8 vCPUs (AMD EPYC, Intel Xeon).", "ωB97X-D3(BJ) single points along a path, and a saddle search from its top, in PySCF (27 atoms): 15,964 s on 8 vCPUs (AMD EPYC).", "ωB97X-D3(BJ) relaxation of a complex, its vibrations, and single points in four functionals, in PySCF, 2 runs (27 atoms): 4,059 to 4,546 s each on 8 vCPUs (AMD EPYC)."]}